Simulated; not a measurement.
{"formula": "TlLaO", "space_group": "P4/nmm", "property": "Bader charges", "method": {"name": "r²SCAN, with Bader's analysis of the density", "program": "our DFT code", "known_error": "In our tests on over 100 crystals, our DFT code's and VASP's mean charges of an element differed by 0.01 e in the median, and by about 0.3 e at most, in perchlorates, where our DFT code's match a calculation with all the electrons."}, "notes": ["A Bader charge is not an oxidation state: in a salt it's usually smaller, and in an alloy it also counts how the atoms share the space.", "Our own script averages the atoms' charges, and gives any maximum of the density on a bond between two like atoms of a non-metal or metalloid to those atoms.", "Electrons between the atoms, as in an electride, count as an atom's unless the density has a maximum there.", "The values leave out spin–orbit coupling."], "structure": {"origin_choice": 2, "cell": {"a": 4.082, "c": 8.629}, "sites": [["Tl", "2c", 0.25, 0.25, 0.4074], ["La", "2c", 0.25, 0.25, 0.8598], ["O", "2a", 0.75, 0.25, 0]], "relaxed_in": "r²SCAN", "starting_structure": "a guess, made by putting other elements into another crystal's structure, and relaxing or resizing it with learned potentials"}, "values": {"mean_charges_e": {"Tl": -0.56, "La": 1.93, "O": -1.37}, "mean_basin_volumes_Å3": {"Tl": 36.4, "La": 21.5, "O": 14.0}}, "ground_state": {"method": "r²SCAN", "program": "our DFT code", "energy_above_hull_meV_per_atom": 0, "magnetic_order": "none"}, "run_times": {"this_property": ["Our DFT code, r²SCAN single point with Bader charges (6 atoms, 576 k-points): 20 s on 4 vCPUs (Intel Xeon)."]}}